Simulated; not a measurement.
{"series": "Diffusion of B along the Σ13 (431)[-111] symmetric tilt boundary of metals", "what_changes": "the host", "about": "These values are gathered from the members' own records, and the series may have further members that aren't given here. A pair of members is compared in the methods that have both. The methods disagree on it if two put it in opposite orders, each by more than any stated margin, and it's otherwise too close to tell if one is within that margin. Signs are counted likewise. A percentage is null where the mean size is within the margin. Agreement between methods doesn't show that they're right.", "quantities": [{"quantity": "activation energy in the easiest direction, in eV", "methods_and_checks": ["r²SCAN forms and saddles in the DFT code, from a learned potential's search, with the other methods as single points on those structures, scaled to their own lattices. They're at 0 K, with one defect in a small periodic cell. Each activation energy counts from the lowest state in its own cell, so a boundary that binds the mover can have a higher one than the crystal and still carry more. H, B, C, N and O were made to travel only as interstitials. This sort missed its lab check, of activation energies in metals. Differences between guests in one metal were off by 0.41 eV, or 148% of their measured size. Differences between metals' self-diffusion were off by 0.50 eV, or 54% of their measured size. Most guests' measurements are of the triple product, which includes segregation, and were compared with the route's top over the guest in the perfect crystal. The median of three of our higher-energy boundaries stood for a polycrystal. Each was taken in its easiest direction, though a real polycrystal needs the harder ones too."], "members": [{"member": "Mo (bcc)", "r²SCAN": 0.85, "PBEsol": 0.85, "RPBE": 0.8}, {"member": "W (bcc)", "r²SCAN": 0.95, "PBEsol": 0.95, "RPBE": 0.9}], "agreement": {"margin": 0.05, "all methods": {"on_each_member's_sign": {"agree": 2, "disagree": 0}, "on_each_pair's_order": {"agree": 1, "disagree": 0}}, "PBEsol against r²SCAN": {"on_each_member's_sign": {"agree": 2, "disagree": 0}, "on_each_pair's_order": {"agree": 1, "disagree": 0}, "mean_difference": 0.0, "mean_absolute_difference_as_percent_of_the_mean_size": 0.0, "mean_absolute_difference_in_changes_between_members_as_percent_of_their_mean_size": 0.0}, "RPBE against r²SCAN": {"on_each_member's_sign": {"agree": 2, "disagree": 0}, "on_each_pair's_order": {"agree": 1, "disagree": 0}, "mean_difference": -0.05, "mean_absolute_difference_as_percent_of_the_mean_size": 5.6, "mean_absolute_difference_in_changes_between_members_as_percent_of_their_mean_size": 0.0}}}, {"quantity": "segregation energy of the lowest state, in eV (negative where it's bound)", "methods_and_checks": ["r²SCAN forms and saddles in the DFT code, from a learned potential's search, with the other methods as single points on those structures, scaled to their own lattices. They're at 0 K, with one defect in a small periodic cell. Each activation energy counts from the lowest state in its own cell, so a boundary that binds the mover can have a higher one than the crystal and still carry more. H, B, C, N and O were made to travel only as interstitials. This sort missed its lab check, of activation energies in metals. Differences between guests in one metal were off by 0.41 eV, or 148% of their measured size. Differences between metals' self-diffusion were off by 0.50 eV, or 54% of their measured size. Most guests' measurements are of the triple product, which includes segregation, and were compared with the route's top over the guest in the perfect crystal. The median of three of our higher-energy boundaries stood for a polycrystal. Each was taken in its easiest direction, though a real polycrystal needs the harder ones too."], "members": [{"member": "Mo (bcc)", "r²SCAN": -2.6, "PBEsol": -2.59, "RPBE": -2.35}, {"member": "W (bcc)", "r²SCAN": -3.3, "PBEsol": -3.23, "RPBE": -2.99}], "agreement": {"margin": 0.05, "all methods": {"on_each_member's_sign": {"agree": 2, "disagree": 0}, "on_each_pair's_order": {"agree": 1, "disagree": 0}}, "PBEsol against r²SCAN": {"on_each_member's_sign": {"agree": 2, "disagree": 0}, "on_each_pair's_order": {"agree": 1, "disagree": 0}, "mean_difference": 0.04, "mean_absolute_difference_as_percent_of_the_mean_size": 1.4, "mean_absolute_difference_in_changes_between_members_as_percent_of_their_mean_size": 8.6}, "RPBE against r²SCAN": {"on_each_member's_sign": {"agree": 2, "disagree": 0}, "on_each_pair's_order": {"agree": 1, "disagree": 0}, "mean_difference": 0.28, "mean_absolute_difference_as_percent_of_the_mean_size": 9.5, "mean_absolute_difference_in_changes_between_members_as_percent_of_their_mean_size": 8.6}}}, {"quantity": "activation energy in the easiest direction less the perfect crystal's, in eV", "methods_and_checks": ["r²SCAN forms and saddles in the DFT code, from a learned potential's search, with the other methods as single points on those structures, scaled to their own lattices. They're at 0 K, with one defect in a small periodic cell. Each activation energy counts from the lowest state in its own cell, so a boundary that binds the mover can have a higher one than the crystal and still carry more. H, B, C, N and O were made to travel only as interstitials. This sort missed its lab check, of activation energies in metals. Differences between guests in one metal were off by 0.41 eV, or 148% of their measured size. Differences between metals' self-diffusion were off by 0.50 eV, or 54% of their measured size. Most guests' measurements are of the triple product, which includes segregation, and were compared with the route's top over the guest in the perfect crystal. The median of three of our higher-energy boundaries stood for a polycrystal. Each was taken in its easiest direction, though a real polycrystal needs the harder ones too."], "members": [{"member": "Mo (bcc)", "r²SCAN": -0.44, "PBEsol": -0.39, "RPBE": -0.4}, {"member": "W (bcc)", "r²SCAN": -0.75, "PBEsol": -0.66, "RPBE": -0.67}], "agreement": {"margin": 0.05, "all methods": {"on_each_member's_sign": {"agree": 2, "disagree": 0}, "on_each_pair's_order": {"agree": 1, "disagree": 0}}, "PBEsol against r²SCAN": {"on_each_member's_sign": {"agree": 2, "disagree": 0}, "on_each_pair's_order": {"agree": 1, "disagree": 0}, "mean_difference": 0.07, "mean_absolute_difference_as_percent_of_the_mean_size": 11.8, "mean_absolute_difference_in_changes_between_members_as_percent_of_their_mean_size": 12.9}, "RPBE against r²SCAN": {"on_each_member's_sign": {"agree": 2, "disagree": 0}, "on_each_pair's_order": {"agree": 1, "disagree": 0}, "mean_difference": 0.06, "mean_absolute_difference_as_percent_of_the_mean_size": 10.1, "mean_absolute_difference_in_changes_between_members_as_percent_of_their_mean_size": 12.9}}}, {"quantity": "activation energy of that mover's dilute flux in the easiest direction less the perfect crystal's, in eV (with the segregation energy counted)", "methods_and_checks": ["r²SCAN forms and saddles in the DFT code, from a learned potential's search, with the other methods as single points on those structures, scaled to their own lattices. They're at 0 K, with one defect in a small periodic cell. Each activation energy counts from the lowest state in its own cell, so a boundary that binds the mover can have a higher one than the crystal and still carry more. H, B, C, N and O were made to travel only as interstitials. This sort missed its lab check, of activation energies in metals. Differences between guests in one metal were off by 0.41 eV, or 148% of their measured size. Differences between metals' self-diffusion were off by 0.50 eV, or 54% of their measured size. Most guests' measurements are of the triple product, which includes segregation, and were compared with the route's top over the guest in the perfect crystal. The median of three of our higher-energy boundaries stood for a polycrystal. Each was taken in its easiest direction, though a real polycrystal needs the harder ones too."], "members": [{"member": "Mo (bcc)", "r²SCAN": -3.03, "PBEsol": -2.98, "RPBE": -2.75}, {"member": "W (bcc)", "r²SCAN": -4.06, "PBEsol": -3.89, "RPBE": -3.66}], "agreement": {"margin": 0.05, "all methods": {"on_each_member's_sign": {"agree": 2, "disagree": 0}, "on_each_pair's_order": {"agree": 1, "disagree": 0}}, "PBEsol against r²SCAN": {"on_each_member's_sign": {"agree": 2, "disagree": 0}, "on_each_pair's_order": {"agree": 1, "disagree": 0}, "mean_difference": 0.11, "mean_absolute_difference_as_percent_of_the_mean_size": 3.1, "mean_absolute_difference_in_changes_between_members_as_percent_of_their_mean_size": 11.7}, "RPBE against r²SCAN": {"on_each_member's_sign": {"agree": 2, "disagree": 0}, "on_each_pair's_order": {"agree": 1, "disagree": 0}, "mean_difference": 0.34, "mean_absolute_difference_as_percent_of_the_mean_size": 9.6, "mean_absolute_difference_in_changes_between_members_as_percent_of_their_mean_size": 11.7}}}]}